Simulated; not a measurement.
{"property": "nucleation of a metal on a surface: a small cluster, flat against heaped", "metal": "Al", "atoms": 6, "substrate": "Ta(110)", "series": ["Al clusters on Ta(110), by the number of atoms", "Clusters of 6 atoms on Ta(110), by the metal", "Clusters of 6 Al atoms, by the substrate"], "slab": "The slab was cut from the bulk crystal, and its lowest 48 atoms are held. Its cell has 96 atoms.", "method": "Plane-wave PAW DFT, with a dipole correction, a 3×3 k-mesh and 0.15 eV of Gaussian smearing, from which the energies are extrapolated to none. r²SCAN+rVV10 (cutoff 450 eV) chose the structures. RPBE (420 eV) and PBEsol (420 eV) relaxed those again wherever they give a value, with no wider search. Each of these has its own lattice constant. In the DFT code each final energy had a search for lower electronic states with collinear spins, which doesn't try every magnetic order. There is no spin–orbit, zero-point or thermal term, and no vibrations were calculated. The free atom is in each method's lowest state, which needn't be the real atom's.", "search": "The learned potentials PET-MAD-S v1.6.0 and PET-OMat-S v1.0.0 (with D3) relaxed 200 random, grown and altered starts, and any that split or came within 4.3 Å of its periodic image was dropped. r²SCAN+rVV10 at 450 eV on a 2×2 k-mesh shifted off Γ began to relax 18 of their low structures, and went on with 5, of which 3 had the full settings. A potential also chose some of the relaxations' steps, but every structure here ends on DFT's own forces (at most 0.06 eV/Å, or 0.08 in the other relaxed methods).", "definitions": "A cluster is heaped if an atom sits on top of others, or stands over 1.2 Å above one and clearly further from the slab, so an upright one counts. Any other is called flat, and can be tilted, puckered or even three-dimensional. Either may be a saddle. One under which a bond of the slab has parted counts apart, as reacted. Reactions, alloying and defects weren't searched for. But for their difference, the energies are of the lower of flat and heaped, and a positive binding is a gain.", "known_errors": "This method missed our own marks against measurements. In r²SCAN+rVV10, dimers' binding on metals had a median error of 47% (0.09 eV; always guessing the measured median gives 34%), too strong in 6 of 14, with the right sign in 10 of 11 changes over 0.1 eV. Lone atoms' binding, nearly all on metals, had a median error of 26% (0.53 eV; always guessing the measured median gives 15%), too strong in 21 of 26, with the right sign in 48 of 62 changes over 0.1 eV. Whether the flat cluster of six is the lower gave the observed wetting in 50 of 59 pairs, and wrongly said 'wets' in 9 and 'does not wet' in 0, while guessing that metals alone are wetted gets 50. No nitride, silica or passivated face was among these. A search of twice the effort from another seed, on 25 random pairs of this sort, ended over 0.1 eV lower for 8 of 129 structures and as much higher for 1 (by at most 1.2 eV, or 11% of that one's binding against free atoms). It found 6 forms that the first hadn't, and missed 3. With a denser mesh (and a metal one layer thicker) or a wider sheet, the binding per atom of 12 clusters of four against free atoms moved by at most 0.09 eV (2%). Heaped less flat moved by at most 0.11 eV (10% of its mean size), but for one case whose new search missed the lowest heap, by 2.0 eV.", "energies_eV": {"heaped less flat, for the whole cluster (positive if flat is lower)": {"r²SCAN+rVV10": 0.33, "RPBE": 0.21, "PBEsol": 0.37}, "binding per atom, against lone adatoms": {"r²SCAN+rVV10": 0.37, "RPBE": 0.34, "PBEsol": 0.41}, "binding of the last atom, against a lone adatom": {"r²SCAN+rVV10": 0.49, "RPBE": 0.43, "PBEsol": 0.54}, "energy per atom over the bulk metal": {"r²SCAN+rVV10": -0.6, "RPBE": -0.48, "PBEsol": -0.49}, "binding per atom, against free atoms": {"r²SCAN+rVV10": 4.34, "RPBE": 3.64, "PBEsol": 4.3}, "binding against two clusters, of 4 and 2 atoms": {"r²SCAN+rVV10": 0.6, "RPBE": 0.52, "PBEsol": 0.69}, "binding against two clusters, of 3 and 3 atoms": {"r²SCAN+rVV10": 0.78, "RPBE": 0.67, "PBEsol": 0.8}}, "agreement_on_the_sign": {"heaped less flat, for the whole cluster (positive if flat is lower)": "all 3 methods agree", "binding per atom, against lone adatoms": "all 3 methods agree"}, "structures_in_r²SCAN+rVV10": {"surface_cell_ang": [[11.41, -8.07], [7.61, 10.76]], "flat": {"shape": "planar", "raised_atoms": 0, "distances_between_neighbours_ang": [2.69, 2.69, 2.73, 2.73, 2.75, 2.75, 2.76, 3.19, 3.2], "each_atom's_nearest_in_the_slab_ang": ["Ta 2.74, Ta 2.74, Ta 3.07", "Ta 2.70, Ta 2.77, Ta 2.98, Ta 3.08", "Ta 2.74, Ta 2.74, Ta 3.06", "Ta 2.70, Ta 2.77, Ta 2.98, Ta 3.08", "Ta 2.68, Ta 2.69", "Ta 2.68, Ta 2.69"], "heights_over_the_clean_slab's_highest_atom_but_H_ang": [2.1, 2.08, 2.1, 2.08, 2.09, 2.09], "largest_move_of_a_slab_atom_but_H_ang": 0.19, "bader_charge_e": 0.14, "atoms'_Hirshfeld_moments_muB": [0.0, 0.0, 0.0, 0.0, 0.0, 0.0], "moment_of_the_cell_muB": 0.0, "work_function_eV": 4.69, "binding_within_the_cluster_lifted_off_and_frozen_eV": 10.92, "binding_of_that_frozen_cluster_to_the_slab_eV": 15.11, "distance_to_its_periodic_image_ang": 7.6, "atoms_from_its_middle_ang": ["Al -0.48 1.29 0.01", "Al 2.28 1.35 -0.01", "Al 0.48 -1.30 0.01", "Al -2.28 -1.34 -0.01", "Al 3.16 -1.23 0.00", "Al -3.16 1.24 0.00"], "nearest_slab_atoms_ang": ["Ta 4.31 0.14 -1.99", "Ta -4.31 -0.14 -1.99", "Ta -2.25 2.78 -2.00", "Ta 2.25 -2.78 -2.00", "Ta -1.41 -0.03 -2.20", "Ta 1.40 0.03 -2.20", "Ta -0.60 -2.80 -2.00", "Ta 0.60 2.80 -2.00", "Ta 3.41 2.81 -2.07", "Ta -3.41 -2.80 -2.07", "Ta 5.10 -2.62 -1.99", "Ta -5.10 2.62 -1.99"]}, "heaped": {"shape": "three-dimensional", "raised_atoms": 1, "distances_between_neighbours_ang": [2.6, 2.62, 2.65, 2.65, 2.65, 2.65, 2.67, 2.67, 2.77, 2.77], "each_atom's_nearest_in_the_slab_ang": ["Ta 2.67, Ta 2.73", "Ta 2.72, Ta 2.73, Ta 3.02, Ta 3.02", "Ta 2.70, Ta 2.74, Ta 3.00", "Ta 2.67, Ta 2.73", "Ta 3.37", "Ta 2.70, Ta 2.74, Ta 3.00"], "heights_over_the_clean_slab's_highest_atom_but_H_ang": [2.21, 2.04, 2.12, 2.21, 3.48, 2.12], "largest_move_of_a_slab_atom_but_H_ang": 0.34, "atoms'_Hirshfeld_moments_muB": [0.0, 0.0, 0.0, 0.0, 0.0, 0.0], "moment_of_the_cell_muB": 0.0, "work_function_eV": 4.58, "binding_within_the_cluster_lifted_off_and_frozen_eV": 11.55, "binding_of_that_frozen_cluster_to_the_slab_eV": 14.15, "distance_to_its_periodic_image_ang": 9.1, "atoms_from_its_middle_ang": ["Al 0.00 -2.26 -0.15", "Al 1.33 1.88 -0.32", "Al -1.44 1.80 -0.25", "Al -2.13 -0.76 -0.15", "Al 0.06 0.09 1.11", "Al 2.18 -0.75 -0.25"], "nearest_slab_atoms_ang": ["Ta -2.64 0.59 -2.39", "Ta 1.44 -2.29 -2.39", "Ta 3.27 0.65 -2.29", "Ta -0.48 3.29 -2.29", "Ta 2.38 3.37 -2.35", "Ta 0.22 0.31 -2.25", "Ta -1.59 -2.24 -2.37", "Ta 4.24 -2.06 -2.30", "Ta -3.35 3.31 -2.30", "Ta -0.49 -4.84 -2.29", "Ta -4.40 -2.07 -2.29"]}}, "lone_adatom": {"binding_against_the_free_atom_eV": {"r²SCAN+rVV10": 3.97, "RPBE": 3.3, "PBEsol": 3.89}, "in_r²SCAN+rVV10": {"each_atom's_nearest_in_the_slab_ang": ["Ta 2.61, Ta 2.61, Ta 2.94, Ta 2.94"], "heights_over_the_clean_slab's_highest_atom_but_H_ang": [1.88], "largest_move_of_a_slab_atom_but_H_ang": 0.15, "bader_charge_e": 0.15, "atoms'_Hirshfeld_moments_muB": [0.0], "moment_of_the_cell_muB": 0.0, "work_function_eV": 4.83}}, "free_atom's_unpaired_electrons": {"r²SCAN+rVV10": 1.0, "RPBE": 1.0, "PBEsol": 1.0}, "bulk_metal_cohesive_energy_eV": {"r²SCAN+rVV10": 3.74, "RPBE": 3.16, "PBEsol": 3.81}, "clean_slab_in_r²SCAN+rVV10": {"work_function_eV": 4.99}, "other_runs": "Those of the lone adatom, the clean slab and the other references are in this pair's record of two atoms, and each smaller cluster's in its own.", "run_times": ["search for a cluster's structures on the learned potential PET-MAD-S v1.6.0 (102 atoms): 388 s on 8 vCPUs (AMD EPYC).", "search for a cluster's structures on the learned potential PET-OMat-S v1.0.0 (102 atoms): 233 s on 8 vCPUs (AMD EPYC).", "r²SCAN+rVV10 points of a first look at a cluster (first steps chosen on PET-MAD-S v1.6.0, corrected to them), in the DFT code, 8 runs (102 atoms): 313 to 866 s each on 8 vCPUs (AMD EPYC, Intel Xeon).", "r²SCAN+rVV10 points of a first look at a cluster (first steps chosen on PET-OMat-S v1.0.0, corrected to them), in the DFT code, 10 runs (102 atoms): 299 to 1,574 s each on 8 vCPUs (AMD EPYC, Intel Xeon).", "r²SCAN+rVV10 points that relax a cluster (first steps chosen on PET-OMat-S v1.0.0, corrected to them), in the DFT code (102 atoms): 361 s on 8 vCPUs (Intel Xeon).", "r²SCAN+rVV10 points that relax a cluster (first steps chosen on PET-MAD-S v1.6.0, corrected to them), in the DFT code (102 atoms): 402 s on 8 vCPUs (AMD EPYC 9755).", "r²SCAN+rVV10 points that relax a cluster, with the search for lower states (first steps chosen on PET-OMat-S v1.0.0, corrected to them), in the DFT code, 2 runs (102 atoms): 1,046 to 3,845 s each on 32 vCPUs (AMD EPYC, Intel Xeon).", "r²SCAN+rVV10 points that relax a cluster, with the search for lower states (first steps chosen on PET-MAD-S v1.6.0, corrected to them), in the DFT code (102 atoms): 4,104 s on 32 vCPUs (Intel Xeon).", "RPBE points that relax a cluster, with the search for lower states (first steps chosen on PET-OMat-S v1.0.0, corrected to them), in the DFT code (102 atoms): 470 s on 32 vCPUs (Intel Xeon).", "PBEsol points that relax a cluster, with the search for lower states (first steps chosen on PET-OMat-S v1.0.0, corrected to them), in the DFT code (102 atoms): 681 s on 32 vCPUs (AMD EPYC 9755).", "r²SCAN+rVV10 single points of a cluster lifted off its slab, with the search for lower states, in the DFT code, 2 runs (6 atoms): 87 to 226 s each on 8 vCPUs (AMD EPYC, AMD EPYC 9755).", "RPBE points that relax a cluster, with the search for lower states (first steps chosen on PET-MAD-S v1.6.0, corrected to them), in the DFT code (102 atoms): 410 s on 32 vCPUs (AMD EPYC).", "PBEsol points that relax a cluster, with the search for lower states (first steps chosen on PET-MAD-S v1.6.0, corrected to them), in the DFT code (102 atoms): 242 s on 32 vCPUs (AMD EPYC)."]}